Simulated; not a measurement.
{"series": "Core-level shifts of the host's atoms around a guest on a site of Ti next to Nb on a site of Ti in tetragonal SrTiO₃", "what_changes": "the guest and the charge, and with them at times the shape or the kind of site", "about": "These values are gathered from the members' own records, and the series may have further members that aren't given here. A pair of members is compared in the methods that have both. The methods disagree on it if two put it in opposite orders, each by more than any stated margin, and it's otherwise too close to tell if one is within that margin. Signs are counted likewise. A percentage is null where the mean size is within the margin. Agreement between methods doesn't show that they're right.", "quantities": [{"quantity": "the O 1s shift of any O that is bonded to H, or else of the defect's own O, or else of the one whose bonds it changes most, or if our count of bonds finds none, of the one within 5.5 Å that has the largest initial-state shift, against its own site in the perfect crystal (or, if it's on none, the mean of the sites), in eV", "methods_and_checks": ["Each is a ΔSCF shift in VASP, with a whole core hole, on r²SCAN's structure in a cell of 130 sites, and is positive for a higher binding energy. A small v is a vacancy. This method missed its lab check: r²SCAN's shifts of hosts' atoms were a mean 56% off those measured for the same bonds at surfaces, at interfaces and in films, mostly too large at charged defects and too small at neutral ones, and its shifts of guests were 89% off. That of Si–H in silicon had the wrong sign, and no metal's line was checked."], "members": [{"member": "Al_Ti–Nb_Ti(0)", "note": "The O is on or near a site of its own, 1.9 Å from the nearest part of the defect, and has 1 Al at 1.92 Å, 1 Nb at 1.96 Å and 4 Sr at 2.74 to 2.82 Å. Another O's initial-state shift in r²SCAN is the other way, -0.21 eV against this one's +0.06.", "r²SCAN": 0.32, "HSE06": 0.29, "PBEsol": 0.31}, {"member": "Mg_Ti–Nb_Ti(-1)", "note": "The O is on or near a site of its own, 1.9 Å from the nearest part of the defect, and has 1 Nb at 1.90 Å, 1 Mg at 2.01 Å and 4 Sr at 2.64 to 2.94 Å.", "r²SCAN": 0.17, "HSE06": 0.14, "PBEsol": 0.16}], "agreement": {"margin": 0.1, "all methods": {"on_each_member's_sign": {"agree": 2, "disagree": 0}, "on_each_pair's_order": {"agree": 1, "disagree": 0}}, "HSE06 against r²SCAN": {"on_each_member's_sign": {"agree": 2, "disagree": 0}, "on_each_pair's_order": {"agree": 1, "disagree": 0}, "mean_difference": -0.03, "mean_absolute_difference_as_percent_of_the_mean_size": 12.2, "mean_absolute_difference_in_changes_between_members_as_percent_of_their_mean_size": 0.0}, "PBEsol against r²SCAN": {"on_each_member's_sign": {"agree": 2, "disagree": 0}, "on_each_pair's_order": {"agree": 1, "disagree": 0}, "mean_difference": -0.01, "mean_absolute_difference_as_percent_of_the_mean_size": 4.1, "mean_absolute_difference_in_changes_between_members_as_percent_of_their_mean_size": 0.0}}}]}